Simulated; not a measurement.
{"formula": "K5CmMo4O16", "space_group": "P2/m", "property": "magnetic ordering temperature, exchange couplings and magnons", "method": {"name": "r²SCAN fit to collinear orders' energies, with a classical Monte Carlo", "program": "The DFT code and UppASD 6.0.2", "known_error": "Our tests had too few crystals with such spins to give its error."}, "notes": ["These values belong to the calculated collinear order, which may well not be the real one, and another order would have others.", "The couplings are from the energies of collinear orders, with the relaxed crystal held. 12 runs were made, in cells of up to 52 atoms. The k-meshes have 12 points.", "The Curie–Weiss temperature is much rougher than an ordering temperature, and can have the wrong sign where couplings compete.", "With the same couplings, quantum spins S would have mean-field and Curie–Weiss temperatures (S + 1)/S times as large as these classical ones.", "The remaining notes are on the crystal's structure and ground state.", "Nearly all the compounds of Cm from which the hull is built are copies of like elements' compounds, so a missing competing phase is likelier than usual.", "In a wide-gap oxide of Ti, V, Nb, Ta, Mo or W, the gap in r²SCAN is typically 0 to 15% below the measured edge of absorption, by our tests.", "With spin–orbit coupling a gap in r²SCAN is usually too narrow, so it needn't be nearer the real one than the gap without.", "r²SCAN can choose the wrong magnetic order, or give one to a crystal that really has none."], "caution": "Some of these results are doubtful; see the notes after them.", "structure": {"cell": {"a": 7.794, "b": 6.08, "c": 9.595, "beta": 106.03}, "sites": [["K", "1a", 0, 0, 0], ["K", "2m", 0.4197, 0, 0.8134], ["K", "2n", 0.1525, 0.5, 0.7107], ["Cm", "1h", 0.5, 0.5, 0.5], ["Mo", "2m", 0.1886, 0, 0.4073], ["Mo", "2n", 0.2844, 0.5, 0.0937], ["O", "2m", 0.0451, 0, 0.6592], ["O", "2m", 0.2748, 0, 0.2594], ["O", "2n", 0.0961, 0.5, 0.159], ["O", "2n", 0.4792, 0.5, 0.251], ["O", "4o", 0.2758, 0.2444, 0.5086], ["O", "4o", 0.2868, 0.2674, 0.9854]], "relaxed_in": "r²SCAN", "starting_structure": "a guess, made by putting other elements into another crystal's structure, with its cell estimated from like compounds, by learned potentials and a fit to DFT's volumes"}, "values": {"curie_temperature_K": null}, "ground_state": {"method": "r²SCAN", "program": "dft", "energy_above_hull_meV_per_atom": 4, "magnetic_order": "ferromagnetic", "kind_of_order_is_decided_in_this_method": false}, "notes_on_the_results": {"notes": ["Because of the f moments of Cm, none of the figures below is given as a value.", "They are fitted to E = −Σ J e·e over pairs of unit vectors, so a positive J favours parallel spins. There are 3 couplings, out to 9.6 Å, which take in those of longer bonds. Of the couplings, 1 is too small to tell from none, and taken as none. The fit misses the energies by 0.00 meV per spin, where those energies span 0.19 meV per spin. The spins are Cm 7.0 μB, by the orders' net moments. Spin–orbit coupling is left out, and the functional describes the f moments of Cm badly, so what follows may be far from the truth. One of the orders lies 0.19 meV per spin below the calculated order.", "The chief couplings in meV, each with the first atom's number of such neighbours: Cm–Cm −0.09 (2 at 6.08 Å), 0.00 (2 at 7.79 Å).", "All of one atom's couplings add up to: Cm −0.19 meV.", "Cooled in UppASD, the model ends in a spiral or canted state, 0.19 meV per spin below this order. In that state the Cm–Cm pairs at 6.08 Å that are parallel in this order have a mean cosine of −1.00, and the Cm–Cm pairs at 7.79 Å that are parallel in this order have a mean cosine of −1.00.", "In a classical Monte Carlo (UppASD) the cooled state orders at 0.11 K, against 0.73 K in mean field. That state isn't the collinear order that was calculated. In one direction its order has next to no stiffness, since its layers or chains are hardly coupled or since couplings cancel, and a lone layer or chain of such spins never quite orders. So the Monte Carlo's figure is only an estimate: the temperature at which the order spreads across the finite sample that was simulated, or across one of its layers. Whether and where the real crystal orders would depend on its anisotropy and on quantum fluctuations, which are left out. The Curie–Weiss temperature is −0.73 K for these classical spins.", "The remaining notes are on the crystal's structure and ground state.", "The magnetic order is undecided, since the lowest states are too close to rank with confidence.", "The gap depends on the order: in r²SCAN and on the same k-points, another state, with opposed spins and no net moment, has a gap that is 0.07 eV wider."]}, "run_times": {"this_property": ["r²SCAN single point, 12 runs (52 atoms, 12 k-points, spin-polarised): 32 to 93 s each on 16 vCPUs (Intel Xeon), summing to 12 min.", "UppASD, classical Heisenberg Monte Carlo temperature scan with the model's ground state (1 spin and 2 couplings per cell, supercells of some thousands of spins): 34 s on 16 vCPUs (AMD EPYC).", "Together these used 3.4 vCPU-hours."]}}